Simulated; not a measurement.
{"material": "Imma Ca₃GeO(001) on F-43m ScAuSn(110)", "family": "junctions of semiconductors and insulators", "design": {"substrate": "ScAuSn", "film": "Ca3GeO", "fit": 1}, "method": "One abrupt interface between two stoichiometric slabs in vacuum, at 0 K, with the film strained to the substrate. Indices are on the axes of each space group's standard setting. Each crystal was relaxed beforehand in r²SCAN+rVV10 in VASP. The learned potential PET-MAD ranked its faces and endings, and with D3 chose the arrangement, and but for magnetic metals and some other magnets set the film's thinning and inner displacements and each slab's far face, which DFT holds as they are. r²SCAN+rVV10 in our DFT code (PAW, 480 eV, dipole correction) relaxed up to 6 Å on each side of the interface, and the same atoms of each slab alone, for up to three pairs of endings. The values are those of the pair with the highest work of separation less the cost of its two cuts, which is the potential's less what the bare slabs gain in DFT. Band edges are those of the unstrained bulk crystals in HSE06, plus any spin–orbit shift from r²SCAN in VASP, lined up by the atoms' potentials in each slab's middle, and followed to the interface along any field there.", "check_against_measurements": {"summary": "The valence offsets were compared with published measurements on 103 pairs, whatever face was measured, and the conduction offsets on 40, many of them derived from measured gaps. They were 0.91 and 0.93 eV off (root mean square). Half of the valence offsets were within 0.38 eV, but 19 missed by over 1 eV, and the worst by 3.9 eV. Sorted afterwards, those with a face that is said to be made neutral by a partly filled plane, or with a warning of a field, did no better than predicting no change, and those with a gap of over 6 eV were about 1.2 eV off. The work and the dipole are unchecked. About a fifth of the library was added after this comparison: most of its magnets, ordered alloys and semimetals, every crystal of over 24 atoms, and those with Pr, Nd or a noble gas.", "properties": {"valence offset": {"bar": "missed, with a mean error in a change of 0.92 eV, against a bar of 0.35 and 1.76 for predicting no change", "least_change_taken_as_resolved": "0.95 eV"}, "conduction offset": {"bar": "missed, with a mean error in a change of 0.70 eV, against a bar of 0.35 and 1.42 for predicting no change", "least_change_taken_as_resolved": "0.95 eV"}}}, "known_limit": "Our DFT code often warns that a k-mesh, which is shifted off Γ, lacks the crystal's symmetry. For 107 bulk crystals with that warning, the HSE06 gaps were within 0.1 eV of VASP's. Its effect on the slabs is untested.", "warnings": ["Nothing tests how far the two crystals would react in time, or whether this interface could be grown. Other faces, endings or oxygen contents can give very different values."], "caution": "Some of these results are doubtful; see the notes after them.", "substrate": {"formula": "ScAuSn", "space_group": "F-43m", "lattice_lengths_A": [6.45, 6.45, 6.45], "face": "(110)", "cells_in_the_ending": 1, "outer_planes_before_relaxing": "ScAuSn, ScAuSn at 2.3 Å", "on_the_relaxed_bare_face": "each element's outermost atom lies at a depth of 0.0 Å for Sn, 0.3 Å for Sc and 0.3 Å for Au", "hse06_gap_eV": 0.16, "r2scan_rvv10_gap_without_spin_orbit_coupling_eV": 0.22, "spin_orbit_coupling_included": true, "bare_ionisation_energy_eV": 4.17, "bare_electron_affinity_eV": 4.01}, "film": {"formula": "Ca3GeO", "space_group": "Imma", "lattice_lengths_A": [6.639, 9.387, 6.67], "face": "(001)", "cells_in_the_ending": 1, "outer_planes_before_relaxing": "Ca₂, CaGe₂O₂ at 1.6 Å, Ca at 2.0 Å (the cut goes through a plane of Ca₄, and leaves it partly filled, with Ca₂)", "on_the_relaxed_bare_face": "each element's outermost atom lies at a depth of 0.0 Å for Ca, 1.2 Å for O and 1.4 Å for Ge", "note": "The lattice lengths are the unstrained crystal's, and the bare levels the strained film's.", "hse06_gap_eV": 0.61, "r2scan_rvv10_gap_without_spin_orbit_coupling_eV": 0.4, "spin_orbit_coupling_included": true, "bare_ionisation_energy_eV": 1.76, "bare_electron_affinity_eV": 1.16}, "fit": "1 cell of Ca₃GeO(001) on 2 of ScAuSn(110), with [100] along [001], in 58.8 Å² and 130 atoms; the film is strained by −2.8% and −2.9% in the plane and +1.7% along its normal", "values": {"valence_offset_eV": 0.41, "conduction_offset_eV": 0.86, "work_of_separation_J_per_m2": 1.7, "shortest_distance_across_A": 2.88, "interface_dipole_eV": -2.0, "alignment": "a broken gap (type III), with the lower conduction edge in ScAuSn and the higher valence edge in Ca₃GeO"}, "standard_errors": {"valence_offset_eV": 0.2, "conduction_offset_eV": 0.2, "interface_dipole_eV": 0.2}, "definitions": {"valence_offset_eV": "The film's valence edge less the substrate's.", "conduction_offset_eV": "The film's conduction edge less the substrate's.", "work_of_separation_J_per_m2": "The energy to part the interface into two relaxed slabs, with the film still strained.", "shortest_distance_across_A": "The shortest distance between an atom of the substrate and one of the film.", "interface_dipole_eV": "How far joining raises the film's levels against the substrate's, from where a common vacuum level puts them.", "standard_errors": "Rough allowances for tied endings, a field in a slab, charge in r²SCAN's bands or a semimetal's gap on the k-mesh. They aren't statistical, and leave out the method's own error."}, "search": ["the learned potential PET-MAD, with D3's dispersion, relaxed 32 placings, and has a work of separation of 1.85 J/m² for this one", "ScAuSn ends, before relaxing and in one cell of its face, in ScAuSn, ScAuSn at 2.3 Å", "Ca₃GeO ends, before relaxing and in one cell of its face, in Ca₂, CaGe₂O₂ at 1.6 Å, Ca at 2.0 Å (the cut goes through a plane of Ca₄, and leaves it partly filled, with Ca₂)"], "other_endings": [], "bonding": "shortest distance across 2.88 Å (Ge–Sc, the film's atom first); contacts within 1.17 times their covalent radii and 0.7 Å of both atoms' shortest: Ge–Sc 3.4 per nm² at 2.88 Å, Ca–Sn 10.2 per nm² at 3.09–3.25 Å, Ca–Sc 6.8 per nm² at 3.31–3.32 Å, Ca–Au 3.4 per nm² at 3.46 Å", "structure": {"cell_A": [[0.0, 6.45, 0.0], [-9.121, 0.0, 0.0], [0.0, 0.0, 60.48]], "symbols": "Sc Au Sn Sc Au Sn Sc Au Sn Sc Au Sn Sc Au Sn Sc Au Sn Sc Au Sn Sc Au Sn Sc Au Sn Sc Au Sn Sc Au Sn Sc Au Sn Sc Au Sn Sc Au Sn Sc Au Sn Sc Au Sn Sc Au Sn Sc Au Sn Sc Au Sn Sc Au Sn Ca Ca Ca Ge O O Ge Ca Ca Ca Ca Ca Ca Ge O O Ge Ca Ca Ca Ca Ca Ca Ge O O Ge Ca Ca Ca Ca Ca Ca Ge O O Ge Ca Ca Ca Ca Ca Ca Ge O O Ge Ca Ca Ca Ca Ca Ca Ge O O Ge Ca Ca Ca Ca Ca Ca Ge O O Ge Ca Ca Ca", "substrate_atoms": 60, "positions_from_the_learned_potential_A": [[-2.28, 3.28, 7.87], [-4.56, 4.96, 7.82], [-2.29, 0.13, 7.54], [-4.56, 0.0, 10.03], [-2.28, 1.58, 10.06], [-4.56, 3.2, 10.04], [-2.28, 3.22, 12.33], [-4.56, 4.84, 12.33], [-2.28, 0.0, 12.33], [-0.0, 0.0, 14.61], [-2.28, 1.61, 14.61], [-4.56, 3.22, 14.61], [-2.28, 3.22, 16.89], [-0.0, 4.84, 16.89], [-2.28, 0.0, 16.89], [-4.56, 0.0, 19.17], [-2.28, 1.61, 19.17], [-0.0, 3.22, 19.17], [-2.28, 3.22, 21.45], [-4.56, 4.84, 21.45], [-2.28, 0.0, 21.45], [-4.56, 0.0, 23.73], [-2.28, 1.61, 23.73], [-4.56, 3.22, 23.73], [-2.27, 3.2, 26.02], [-4.56, 4.88, 25.96], [-2.28, 6.42, 26.02], [-4.56, 6.44, 28.43], [-2.29, 1.54, 28.31], [-4.56, 3.19, 28.1], [-6.84, 3.28, 7.87], [-0.0, 4.96, 7.82], [-6.85, 0.13, 7.54], [-9.12, 0.0, 10.03], [-6.84, 1.58, 10.06], [-0.0, 3.2, 10.04], [-6.84, 3.22, 12.33], [0.0, 4.84, 12.33], [-6.84, 0.0, 12.33], [-4.56, 0.0, 14.61], [-6.84, 1.61, 14.61], [0.0, 3.22, 14.61], [-6.84, 3.22, 16.89], [-4.56, 4.84, 16.89], [-6.84, 0.0, 16.89], [0.0, 0.0, 19.17], [-6.84, 1.61, 19.17], [-4.56, 3.22, 19.17], [-6.84, 3.22, 21.45], [0.0, 4.84, 21.45], [-6.84, 0.0, 21.45], [0.0, 0.0, 23.73], [-6.84, 1.61, 23.73], [0.0, 3.22, 23.73], [-6.84, 3.2, 26.02], [-9.12, 4.87, 25.98], [-6.84, 6.42, 26.02], [-9.12, 0.02, 28.44], [-6.83, 1.54, 28.31], [-0.0, 3.17, 28.14], [-2.28, 4.95, 52.94], [-6.83, 4.95, 52.94], [-9.12, 2.53, 52.08], [-4.55, 5.95, 51.53], [-2.24, 2.96, 51.75], [-6.87, 2.96, 51.75], [-9.11, 5.92, 51.48], [-4.56, 2.66, 51.74], [-6.91, 1.09, 50.13], [-2.19, 1.09, 50.13], [-2.11, 4.23, 49.84], [-7.0, 4.23, 49.84], [-4.55, 5.98, 48.56], [-9.12, 2.72, 48.25], [-6.82, 5.98, 48.29], [-2.29, 5.98, 48.29], [-4.55, 2.73, 48.35], [-9.11, 6.05, 48.08], [-2.47, 4.38, 46.61], [-6.63, 4.37, 46.62], [-6.63, 1.14, 46.61], [-2.48, 1.16, 46.62], [-9.11, 2.76, 45.24], [-4.55, 5.99, 44.9], [-2.27, 2.76, 44.92], [-6.83, 2.76, 44.92], [-9.11, 5.99, 44.94], [-4.55, 2.76, 44.6], [-7.03, 1.16, 43.22], [-2.07, 1.14, 43.23], [-2.07, 4.37, 43.22], [-7.04, 4.38, 43.23], [-4.55, 5.99, 41.85], [-9.11, 2.76, 41.51], [-6.83, 5.99, 41.53], [-2.27, 5.99, 41.53], [-4.55, 2.76, 41.55], [-9.11, 5.99, 41.21], [-2.47, 4.38, 39.83], [-6.63, 4.37, 39.84], [-6.63, 1.14, 39.83], [-2.48, 1.16, 39.84], [-9.11, 2.76, 38.46], [-4.55, 5.99, 38.12], [-2.27, 2.76, 38.14], [-6.83, 2.76, 38.14], [-9.11, 5.99, 38.16], [-4.55, 2.76, 37.82], [-7.03, 1.16, 36.44], [-2.07, 1.14, 36.45], [-2.07, 4.37, 36.44], [-7.04, 4.38, 36.45], [-4.55, 6.05, 34.96], [-9.11, 2.74, 34.79], [-6.85, 5.97, 34.78], [-2.26, 5.97, 34.78], [-4.55, 2.71, 34.84], [-9.11, 6.0, 34.45], [-2.42, 4.19, 33.23], [-6.68, 4.2, 33.24], [-6.75, 1.0, 32.85], [-2.36, 1.0, 32.85], [-9.12, 2.53, 31.24], [-4.56, 5.89, 31.44], [-2.3, 2.83, 31.53], [-6.81, 2.83, 31.53], [-9.12, 5.95, 31.42], [-4.55, 2.46, 31.07], [-2.27, 4.53, 30.0], [-6.85, 4.52, 30.0]], "relaxed_positions_A": [[-2.28, 3.28, 7.87], [-4.56, 4.96, 7.82], [-2.29, 0.13, 7.54], [-4.56, 0.0, 10.03], [-2.28, 1.58, 10.06], [-4.56, 3.2, 10.04], [-2.28, 3.22, 12.33], [-4.56, 4.84, 12.33], [-2.28, 0.0, 12.33], [0.0, 0.0, 14.61], [-2.28, 1.61, 14.61], [-4.56, 3.22, 14.61], [-2.28, 3.22, 16.89], [0.0, 4.84, 16.89], [-2.28, 0.0, 16.89], [-4.56, 0.0, 19.17], [-2.28, 1.61, 19.17], [0.0, 3.22, 19.17], [-2.28, 3.22, 21.45], [-4.56, 4.84, 21.45], [-2.28, 0.0, 21.45], [-4.56, 0.0, 23.73], [-2.28, 1.61, 23.73], [-4.56, 3.22, 23.73], [-2.27, 3.2, 26.01], [-4.56, 4.87, 25.96], [-2.28, 6.39, 26.02], [-4.56, 6.4, 28.47], [-2.28, 1.52, 28.24], [-4.56, 3.16, 28.11], [-6.84, 3.28, 7.87], [-0.0, 4.96, 7.82], [-6.85, 0.13, 7.54], [-9.12, 0.0, 10.03], [-6.84, 1.58, 10.06], [-0.0, 3.2, 10.04], [-6.84, 3.22, 12.33], [0.0, 4.84, 12.33], [-6.84, 0.0, 12.33], [-4.56, 0.0, 14.61], [-6.84, 1.61, 14.61], [0.0, 3.22, 14.61], [-6.84, 3.22, 16.89], [-4.56, 4.84, 16.89], [-6.84, 0.0, 16.89], [0.0, 0.0, 19.17], [-6.84, 1.61, 19.17], [-4.56, 3.22, 19.17], [-6.84, 3.22, 21.45], [0.0, 4.84, 21.45], [-6.84, 0.0, 21.45], [0.0, 0.0, 23.73], [-6.84, 1.61, 23.73], [0.0, 3.22, 23.73], [-6.84, 3.2, 26.01], [-9.12, 4.86, 25.98], [-6.84, 6.39, 26.02], [-9.12, -0.02, 28.48], [-6.83, 1.52, 28.24], [0.0, 3.15, 28.16], [-2.28, 4.97, 52.92], [-6.83, 4.97, 52.92], [-9.12, 2.56, 52.06], [-4.56, 5.97, 51.5], [-2.25, 2.98, 51.73], [-6.88, 2.98, 51.73], [-9.12, 5.95, 51.46], [-4.56, 2.68, 51.72], [-6.92, 1.12, 50.11], [-2.2, 1.11, 50.11], [-2.11, 4.26, 49.81], [-7.01, 4.26, 49.82], [-4.56, 6.0, 48.54], [-9.12, 2.74, 48.23], [-6.83, 6.0, 48.26], [-2.29, 6.01, 48.26], [-4.56, 2.75, 48.32], [-9.12, 6.08, 48.06], [-2.48, 4.4, 46.59], [-6.63, 4.39, 46.6], [-6.63, 1.16, 46.59], [-2.48, 1.18, 46.6], [-9.12, 2.78, 45.22], [-4.56, 6.01, 44.88], [-2.28, 2.78, 44.9], [-6.84, 2.79, 44.9], [-9.12, 6.01, 44.92], [-4.56, 2.79, 44.58], [-7.04, 1.18, 43.2], [-2.07, 1.17, 43.21], [-2.07, 4.39, 43.2], [-7.04, 4.4, 43.21], [-4.56, 6.01, 41.83], [-9.12, 2.78, 41.48], [-6.84, 6.01, 41.51], [-2.28, 6.01, 41.51], [-4.56, 2.78, 41.53], [-9.12, 6.01, 41.19], [-2.48, 4.4, 39.81], [-6.63, 4.39, 39.82], [-6.63, 1.16, 39.81], [-2.48, 1.18, 39.82], [-9.12, 2.78, 38.44], [-4.56, 6.01, 38.09], [-2.28, 2.78, 38.12], [-6.84, 2.79, 38.12], [-9.12, 6.01, 38.14], [-4.56, 2.79, 37.8], [-7.04, 1.18, 36.42], [-2.07, 1.17, 36.43], [-2.07, 4.39, 36.42], [-7.04, 4.4, 36.43], [-4.56, 6.08, 34.97], [-9.12, 2.76, 34.7], [-6.85, 6.0, 34.73], [-2.26, 6.0, 34.73], [-4.56, 2.73, 34.78], [-9.12, 6.02, 34.45], [-2.42, 4.22, 33.22], [-6.69, 4.22, 33.23], [-6.75, 1.04, 32.85], [-2.36, 1.04, 32.85], [-9.12, 2.61, 31.32], [-4.56, 5.95, 31.31], [-2.3, 2.87, 31.5], [-6.81, 2.87, 31.5], [-9.12, 5.99, 31.33], [-4.56, 2.54, 31.14], [-2.26, 4.52, 29.96], [-6.85, 4.52, 29.97]], "largest_force_eV_per_A": 0.036}, "notes_on_the_results": {"warnings": ["Ca₃GeO's bare levels, and so the dipole, are those of its partly filled plane, and may be far from a real surface's. So may the line-up, where the crystals hardly bond.", "In r²SCAN's narrower gaps the two crystals' bands overlap, so charge that passes between them may make the offsets too small."]}, "run_times": ["structure search with the learned potential PET-MAD and D3 (130 atoms): 228 s on 16 vCPUs (AMD EPYC).", "r²SCAN+rVV10 potentials and edges of a bulk crystal in our DFT code, 2 runs (3 to 10 atoms): 4 to 11 s each on 16 vCPUs (AMD EPYC).", "HSE06 band edges of a bulk crystal in our DFT code, 2 runs (3 to 10 atoms): 8 to 10 s each on 16 vCPUs (AMD EPYC).", "r²SCAN+rVV10 relaxation of a slab in our DFT code, 2 runs (60 to 130 atoms): 144 to 1,199 s each on 16 vCPUs (Intel Xeon).", "r²SCAN+rVV10 single point of a slab in our DFT code, 2 runs (60 to 130 atoms): 24 to 428 s each on 16 vCPUs (AMD EPYC, Intel Xeon).", "r²SCAN+rVV10 relaxation of a slab in our DFT code (70 atoms): 428 s on 16 vCPUs (Intel Xeon).", "r²SCAN+rVV10 single point of a slab in our DFT code (70 atoms): 306 s on 16 vCPUs (Intel Xeon)."]}